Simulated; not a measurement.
{"formula": "Y3Mg3CuSn2", "space_group": "P-62m", "property": "phonon-limited electrical resistivity", "method": {"name": "An attempt at harmonic phonons and their coupling to the electrons by linear response in r²SCAN, without spin–orbit coupling, and then at the Boltzmann equation, whose result our own script scales to the converged plasma energy", "program": "dft"}, "notes": ["The DFT code relaxed the crystal again in r²SCAN, where its volume is the same. Linear response gave its harmonic phonons and their coupling to the electrons, on a mesh that stands for a supercell 13 Å wide. The electrons' smearing of 0.4 eV, with which the phonons were calculated, can hide a weak charge-density wave. For the sums over the Fermi surface, the phonons and their coupling were interpolated onto a much denser mesh."], "caution": "Some of these results are doubtful; see the notes after them.", "structure": {"cell": {"a": 7.466, "c": 4.437}, "sites": [["Y", "3f", 0.4041, 0, 0], ["Mg", "3g", 0.7671, 0, 0.5], ["Cu", "1a", 0, 0, 0], ["Sn", "2d", "1/3", "2/3", 0.5]], "relaxed_in": "r²SCAN", "starting_structure": "a guess, made by putting other elements into another crystal's structure, and relaxing or resizing it with learned potentials"}, "values": {"resistivity_300K_microohm_cm": null}, "ground_state": {"method": "r²SCAN", "program": "dft", "energy_above_hull_meV_per_atom": 0, "magnetic_order": "none"}, "notes_on_the_results": {"notes": ["No value is given. It is a semimetal or a poor metal, with a plasma energy of 1.4 eV in r²SCAN, whose few carriers depend too much on the functional and the mesh.", "The run's numbers follow all the same. They may be far off.", "By the Boltzmann equation, phonons give a perfect crystal 93.5 μΩ cm at 300 K, as the inverse of its mean conductivity. It is 138 in the plane of a and b, and 56.9 along c.", "Carriers, in r²SCAN: a plasma energy of 1.45 eV, 0.28 states per eV per atom at the Fermi level, and a root mean square speed of 0.26 × 10⁶ m/s. The plasma energy is a root mean square over directions. It is 1.19 in the plane of a and b, and 1.86 along c. The density of states is averaged over much less than 0.1 eV, and a mean over that range differs from it.", "Scattering: λ = 0.17, and λ_tr = 0.18 with each collision counted by how much it turns the current. Half of λ_tr comes from phonons under 15.3 meV. The lifetime, by Drude's formula, is 25.0 fs.", "In μΩ cm, the resistivity is 1207 λ_tr over the square of the plasma energy in eV, times 0.96 for how fully 300 K excites the phonons, and times 0.96 for the rest: the current favours the states that scatter least, and the bands change within kT of the Fermi level. With only the temperature and the phonons' excitation changed, as in Ziman's formula, it rises by 0.358% per K at 300 K, and falls to 15.9 μΩ cm at 77 K, where that formula errs high. Half of the resistivity at 77 K comes from phonons under 12.0 meV.", "The mean free path, weighted by the current, is 7.48 nm. A square wire 8 nm wide along c, the best of three directions at right angles, would have 92.2 μΩ cm, if its walls scatter every electron diffusely. Wires in other directions may differ: in our two tests on cubic metals, they gave up to 7% more in NiAl, and about twice as much in ReO₃.", "By Drude's formula, the resistivity is scaled from the plasma energy on the Fermi surface's mesh to the converged one. The mean free path isn't scaled, and its change with the mesh isn't given. With an eighth of the points on the mesh for the Fermi surface, the resistivity comes out 3% lower, and changes by up to 3% along single directions, and the wire's differs by 2%. The density of states on the mesh for the Fermi surface is 7% below the converged one, so λ is probably about as much too low. The figure that is given for the states at the Fermi level is the converged one, and not the mesh's. The phonons' own mesh wasn't refined. At q = (0, 0, 0.5) and q = (0.5, 0, 0.5) in the reciprocal axes of the cell that is given, where a distortion would double the primitive cell, the phonons are merely interpolated, so an instability there could be missed."], "on_the_method": {"known_error": "In our tests it gave 0.35 to 1.6 times the measured resistivities of 37 compounds, and typically 0.85 times. Those runs had passed the checks that this one failed."}}, "run_times": {"this_property": ["r²SCAN single point, 2 runs (9 atoms): 6 s (45 k-points) and 31 s (539 k-points) on 4 vCPUs.", "r²SCAN relaxation (9 atoms, 225 k-points, 2 steps): 20 s on 4 vCPUs (Intel Xeon).", "r²SCAN DFPT electron–phonon coupling with its ground state, Boltzmann resistivity and Eliashberg equations (9 atoms, 96 k-points, 12-point q-mesh, 2,592-point fine k- and q-mesh): 18 min on 60 vCPUs (Intel Xeon).", "Together these used 18 vCPU-hours."]}}